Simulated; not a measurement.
{"formula": "Rh4Sn3P", "space_group": "Pm", "property": "Bader charges", "method": {"name": "r²SCAN, with Bader's analysis of the density", "program": "our DFT code", "known_error": "In our tests on over 100 crystals, our DFT code's and VASP's mean charges of an element differed by 0.01 e in the median, and by about 0.3 e at most, in perchlorates, where our DFT code's match a calculation with all the electrons."}, "notes": ["Sites are numbered by element in the order of the structure's list, and are given only where an element's atoms differ by 0.05 e or more.", "A Bader charge is not an oxidation state: in a salt it's usually smaller, and in an alloy it also counts how the atoms share the space.", "Our own script averages the atoms' charges, and gives any maximum of the density on a bond between two like atoms of a non-metal or metalloid to those atoms.", "Electrons between the atoms, as in an electride, count as an atom's unless the density has a maximum there.", "The values leave out spin–orbit coupling."], "structure": {"cell": {"a": 5.823, "b": 3.673, "c": 6.53, "beta": 89.93}, "sites": [["Rh", "1a", 0, 0, 0], ["Rh", "1a", 0.4607, 0, 0.9409], ["Rh", "1b", -0.0104, 0.5, 0.4636], ["Rh", "1b", 0.4605, 0.5, 0.5677], ["Sn", "1a", 0.2832, 0, 0.321], ["Sn", "1a", 0.7702, 0, 0.6557], ["Sn", "1b", 0.6882, 0.5, 0.161], ["P", "1b", 0.1805, 0.5, 0.8199]], "relaxed_in": "r²SCAN", "starting_structure": "a guess, made by putting other elements into a known structure and scaling its cell"}, "values": {"mean_charges_e": {"Rh": -0.48, "Sn": 0.67, "P": -0.08}, "charges_of_unlike_sites_e": {"Rh1": -0.38, "Rh2": -0.43, "Rh3": -0.6, "Rh4": -0.53, "Sn1": 0.67, "Sn2": 0.79, "Sn3": 0.56}, "mean_basin_volumes_Å3": {"Rh": 17.7, "Sn": 17.8, "P": 15.2}}, "ground_state": {"method": "r²SCAN", "program": "our DFT code", "energy_above_hull_meV_per_atom": 74, "magnetic_order": "none"}, "run_times": {"this_property": ["Our DFT code, r²SCAN single point with Bader charges (8 atoms, 616 k-points): 37 s on 16 vCPUs (Intel Xeon)."]}}